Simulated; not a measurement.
{"material": "amorphous Si₈₂La₁₁Mg₇ oxynitride with 26% N", "family": "silicate, aluminate and oxynitride glasses", "design": {"Al": 0, "Mg": 7, "Sr": 0, "La": 11, "Y": 0, "Sc": 0, "Ta": 0, "Ti": 0, "nitrogen": 26}, "nominal_atomic_percent": {"Si": 30.84, "La": 4.14, "Mg": 2.63, "O": 46.17, "N": 16.22}, "method": "One small cell of this glass, which a learned potential quenched from the melt. r²SCAN in the DFT code relaxed the atoms without spin, in a cell whose volume the potential had set, and HSE06 was run on the result. A gap lies between a cell's highest filled and lowest empty levels at Γ, so tail and defect states count. The formation energy is from the elements' crystals and O₂ and N₂ molecules, with no correction. The quench is many orders of magnitude faster than any real melt's, and the glass has no hydrogen or pores, so a deposited film may be denser or lighter. This composition may crystallise, unmix or lose nitrogen when it is really melted.", "check_against_measurements": "None of these values has been checked against measurements.", "atoms_in_the_cell": {"La": 3, "Mg": 2, "N": 13, "O": 37, "Si": 25}, "shows_crystalline_order": false, "formation_energy_ev_per_atom": -2.423, "r2scan_gap_ev": 3.481, "hse06_gap_ev": 4.507, "relaxation": {"converged": true, "steps": 7, "energy_change_ev": -0.131, "largest_force_left_ev_per_angstrom": 0.029}, "structure_from_the_learned_potential": {"cubic_cell_side_angstrom": 10.252, "positions_angstrom": {"La": [[3.677, 3.263, 5.991], [6.794, 8.592, 7.876], [2.867, 8.125, 0.003]], "Mg": [[2.044, 6.135, 3.647], [0.19, 0.288, 2.218]], "N": [[1.078, 2.259, 5.764], [4.158, 2.068, 1.97], [7.748, 4.886, 4.955], [0.662, 4.704, 9.155], [7.374, 2.827, 9.763], [10.181, 6.087, 6.658], [8.008, 0.008, 8.911], [7.075, 3.358, 2.424], [0.499, 0.996, 8.43], [8.614, 7.594, 1.463], [6.036, 4.296, 7.311], [2.561, 5.03, 7.162], [1.97, 3.987, 1.303]], "O": [[7.18, 5.348, 0.61], [5.12, 6.32, 5.822], [1.707, 9.953, 6.432], [9.289, 7.082, 4.191], [4.739, 4.542, 1.647], [1.882, 1.337, 0.552], [1.896, 7.458, 8.122], [8.656, 4.162, 7.808], [9.38, 4.057, 1.081], [6.337, 0.743, 0.802], [4.064, 0.997, 6.443], [2.658, 2.839, 8.755], [3.016, 0.139, 8.71], [7.283, 1.899, 7.216], [3.288, 5.34, 9.787], [4.112, 8.618, 7.045], [4.089, 9.63, 1.129], [0.623, 6.36, 0.9], [6.954, 8.186, 3.623], [4.634, 8.582, 4.591], [1.412, 1.906, 2.984], [7.657, 2.056, 4.667], [3.041, 6.468, 1.977], [8.777, 6.488, 9.152], [10.24, 8.814, 9.774], [1.872, 4.282, 4.215], [9.147, 9.608, 3.258], [1.051, 8.744, 1.734], [9.215, 0.915, 0.569], [5.019, 3.614, 4.176], [9.637, 3.406, 3.744], [2.531, 7.072, 5.447], [6.485, 7.635, 9.842], [5.644, 0.266, 3.214], [9.283, 0.448, 6.208], [7.578, 6.729, 6.459], [6.798, 10.002, 5.594]], "Si": [[4.1, 7.58, 5.725], [7.596, 1.138, 10.142], [10.208, 7.883, 0.922], [9.629, 5.39, 8.206], [3.211, 10.07, 7.069], [8.515, 8.166, 3.133], [0.884, 2.983, 4.273], [0.561, 0.926, 6.619], [4.999, 0.54, 1.727], [7.71, 6.793, 0.183], [0.517, 4.725, 0.606], [7.803, 1.081, 5.92], [6.031, 9.362, 4.232], [8.002, 3.473, 3.939], [1.683, 6.453, 6.893], [2.445, 2.358, 1.742], [6.495, 5.381, 6.129], [3.319, 5.096, 1.174], [8.862, 6.165, 5.483], [9.629, 0.054, 9.379], [7.737, 3.86, 0.888], [2.003, 1.389, 9.165], [7.242, 3.34, 8.034], [2.314, 4.49, 8.695], [5.282, 3.34, 2.623]]}}, "structure_relaxed_by_dft": {"cubic_cell_side_angstrom": 10.252, "positions_angstrom": {"La": [[3.699, 3.211, 5.978], [6.764, 8.613, 7.876], [2.824, 8.141, 0.012]], "Mg": [[2.212, 6.066, 3.641], [0.179, 0.304, 2.246]], "N": [[1.079, 2.212, 5.727], [4.163, 2.082, 1.972], [7.726, 4.891, 4.982], [0.675, 4.7, 9.15], [7.384, 2.808, 9.777], [10.18, 6.069, 6.655], [8.004, 10.245, 8.918], [7.077, 3.374, 2.424], [0.483, 1.012, 8.424], [8.601, 7.606, 1.471], [6.03, 4.275, 7.332], [2.548, 4.993, 7.115], [2.002, 4.002, 1.291]], "O": [[7.177, 5.332, 0.576], [5.137, 6.351, 5.87], [1.685, 9.932, 6.455], [9.245, 7.098, 4.218], [4.773, 4.54, 1.567], [1.876, 1.348, 0.542], [1.884, 7.432, 8.115], [8.649, 4.173, 7.838], [9.394, 4.064, 1.071], [6.341, 0.69, 0.804], [4.066, 0.955, 6.449], [2.673, 2.836, 8.735], [2.996, 0.146, 8.715], [7.29, 1.914, 7.208], [3.286, 5.372, 9.74], [4.082, 8.602, 7.087], [4.072, 9.642, 1.134], [0.627, 6.369, 0.898], [6.935, 8.192, 3.637], [4.624, 8.602, 4.626], [1.375, 1.93, 2.951], [7.668, 2.068, 4.664], [3.091, 6.466, 1.932], [8.827, 6.489, 9.184], [0.006, 8.816, 9.771], [1.896, 4.258, 4.199], [9.129, 9.619, 3.272], [1.026, 8.751, 1.75], [9.212, 0.876, 0.584], [4.991, 3.684, 4.132], [9.628, 3.46, 3.768], [2.552, 7.053, 5.443], [6.507, 7.629, 9.812], [5.63, 0.268, 3.212], [9.264, 0.43, 6.199], [7.58, 6.72, 6.511], [6.785, 10.028, 5.586]], "Si": [[4.103, 7.585, 5.759], [7.604, 1.116, 10.159], [10.194, 7.884, 0.929], [9.638, 5.386, 8.211], [3.189, 10.061, 7.078], [8.494, 8.18, 3.15], [0.875, 2.996, 4.277], [0.545, 0.908, 6.606], [4.988, 0.546, 1.728], [7.722, 6.784, 0.18], [0.535, 4.734, 0.598], [7.796, 1.088, 5.915], [6.014, 9.374, 4.242], [7.996, 3.494, 3.957], [1.689, 6.425, 6.89], [2.444, 2.369, 1.733], [6.494, 5.384, 6.181], [3.351, 5.102, 1.108], [8.844, 6.171, 5.505], [9.636, 0.049, 9.378], [7.754, 3.858, 0.887], [1.993, 1.404, 9.16], [7.249, 3.336, 8.047], [2.315, 4.485, 8.662], [5.286, 3.383, 2.598]]}}, "run_times": ["a learned potential's quench at 7 K/ps in LAMMPS, 4 melts to a run, 4 runs (396 to 399 atoms): 2,874 to 2,998 s each on 4 vCPUs (Intel Xeon).", "a learned potential's quench of 6 small cells in LAMMPS (80 atoms): 256 s on 4 vCPUs (AMD EPYC).", "r²SCAN relaxation, 6 runs (77 to 80 atoms): 23 to 107 s each on 16 vCPUs (AMD EPYC, Intel Xeon).", "r²SCAN single point, 6 runs (77 to 80 atoms): 6 to 19 s each on 16 vCPUs (AMD EPYC, Intel Xeon).", "HSE06 single point, 6 runs (77 to 80 atoms): 17 to 46 s each on 16 vCPUs (AMD EPYC, Intel Xeon)."]}